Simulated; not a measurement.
{"material": "R3m InSe(0001) on Fm-3m CeO₂(111)", "family": "junctions of semiconductors and insulators", "design": {"substrate": "CeO2", "film": "InSe R3m", "fit": 1}, "method": "One abrupt interface between two stoichiometric slabs in vacuum, at 0 K, with the film strained to the substrate. Indices are on the axes of each space group's standard setting. Each crystal was relaxed beforehand in r²SCAN+rVV10 in VASP. The learned potential PET-MAD ranked its faces and endings, and with D3 chose the arrangement, and but for magnetic metals and some other magnets set the film's thinning and inner displacements and each slab's far face, which DFT holds as they are. r²SCAN+rVV10 in our DFT code (PAW, 480 eV, dipole correction) relaxed up to 6 Å on each side of the interface, and the same atoms of each slab alone, for up to three pairs of endings. The values are those of the pair with the highest work of separation less the cost of its two cuts, which is the potential's less what the bare slabs gain in DFT. Band edges are those of the unstrained bulk crystals in HSE06, plus any spin–orbit shift from r²SCAN in VASP, lined up by the atoms' potentials in each slab's middle, and followed to the interface along any field there.", "check_against_measurements": {"summary": "The valence offsets were compared with published measurements on 103 pairs, whatever face was measured, and the conduction offsets on 40, many of them derived from measured gaps. They were 0.91 and 0.93 eV off (root mean square). Half of the valence offsets were within 0.38 eV, but 19 missed by over 1 eV, and the worst by 3.9 eV. Sorted afterwards, those with a face that is said to be made neutral by a partly filled plane, or with a warning of a field, did no better than predicting no change, and those with a gap of over 6 eV were about 1.2 eV off. The work and the dipole are unchecked. About a fifth of the library was added after this comparison: most of its magnets, ordered alloys and semimetals, every crystal of over 24 atoms, and those with Pr, Nd or a noble gas.", "properties": {"valence offset": {"bar": "missed, with a mean error in a change of 0.92 eV, against a bar of 0.35 and 1.76 for predicting no change", "least_change_taken_as_resolved": "0.95 eV"}, "conduction offset": {"bar": "missed, with a mean error in a change of 0.70 eV, against a bar of 0.35 and 1.42 for predicting no change", "least_change_taken_as_resolved": "0.95 eV"}}}, "known_limit": "Our DFT code often warns that a k-mesh, which is shifted off Γ, lacks the crystal's symmetry. For 107 bulk crystals with that warning, the HSE06 gaps were within 0.1 eV of VASP's. Its effect on the slabs is untested.", "warnings": ["Nothing tests how far the two crystals would react in time, or whether this interface could be grown. Other faces, endings or oxygen contents can give very different values."], "substrate": {"formula": "CeO2", "space_group": "Fm-3m", "lattice_lengths_A": [5.422, 5.422, 5.422], "face": "(111)", "cells_in_the_ending": 1, "outer_planes_before_relaxing": "O, Ce at 0.8 Å, O at 1.6 Å", "on_the_relaxed_bare_face": "each element's outermost atom lies at a depth of 0.0 Å for O and 0.8 Å for Ce", "hse06_gap_eV": 3.48, "r2scan_rvv10_gap_without_spin_orbit_coupling_eV": 2.23, "spin_orbit_coupling_included": true, "bare_ionisation_energy_eV": 7.22, "bare_electron_affinity_eV": 3.74}, "film": {"formula": "InSe", "space_group": "R3m", "lattice_lengths_A": [4.022, 4.022, 25.297], "face": "(0001)", "cells_in_the_ending": 1, "outer_planes_before_relaxing": "Se, In at 1.3 Å", "on_the_relaxed_bare_face": "each element's outermost atom lies at a depth of 0.0 Å for Se and 1.4 Å for In", "note": "The lattice lengths are the unstrained crystal's, and the bare levels the strained film's.", "hse06_gap_eV": 1.12, "r2scan_rvv10_gap_without_spin_orbit_coupling_eV": 0.8, "spin_orbit_coupling_included": true, "bare_ionisation_energy_eV": 5.59, "bare_electron_affinity_eV": 4.47}, "fit": "1 cell of InSe(0001) on 1 of CeO₂(111), with [11-20] along [10-1], in 12.7 Å² and 30 atoms; the film is strained by −4.7% and −4.7% in the plane and +3.0% along its normal", "values": {"valence_offset_eV": 1.24, "conduction_offset_eV": -1.11, "work_of_separation_J_per_m2": 0.42, "shortest_distance_across_A": 3.39, "interface_dipole_eV": -0.38, "alignment": "straddling (type I), with the lower conduction edge in InSe and the higher valence edge in InSe"}, "standard_errors": {}, "definitions": {"valence_offset_eV": "The film's valence edge less the substrate's.", "conduction_offset_eV": "The film's conduction edge less the substrate's.", "work_of_separation_J_per_m2": "The energy to part the interface into two relaxed slabs, with the film still strained.", "shortest_distance_across_A": "The shortest distance between an atom of the substrate and one of the film.", "interface_dipole_eV": "How far joining raises the film's levels against the substrate's, from where a common vacuum level puts them."}, "search": ["the learned potential PET-MAD, with D3's dispersion, relaxed 32 placings, and has a work of separation of 0.51 J/m² for this one", "CeO₂ ends, before relaxing and in one cell of its face, in O, Ce at 0.8 Å, O at 1.6 Å", "InSe ends, before relaxing and in one cell of its face, in Se, In at 1.3 Å"], "other_endings": [], "bonding": "shortest distance across 3.39 Å (Se–Ce, the film's atom first); contacts within 1.17 times their covalent radii and 0.7 Å of both atoms' shortest: Se–Ce 7.9 per nm² at 3.39 Å", "structure": {"cell_A": [[3.834, 0.0, 0.0], [-1.917, 3.32, 0.0], [0.0, 0.0, 56.0]], "symbols": "O Ce O O Ce O O Ce O O Ce O O Ce O O Ce O Se In In Se Se In In Se Se In In Se", "substrate_atoms": 18, "positions_from_the_learned_potential_A": [[0.0, 0.0, 6.71], [1.92, 1.11, 7.46], [0.0, 2.21, 8.26], [1.92, 1.11, 9.78], [-0.0, 2.22, 10.58], [1.92, 3.32, 11.35], [0.0, 2.21, 12.92], [0.0, 0.0, 13.7], [1.92, 1.11, 14.48], [0.0, 0.0, 16.05], [1.92, 1.11, 16.83], [0.0, 2.21, 17.61], [1.92, 1.11, 19.17], [0.0, 2.21, 19.95], [1.92, 3.32, 20.74], [-0.0, 2.21, 22.26], [-1.91, 3.32, 23.06], [1.91, 1.11, 23.8], [-0.0, 2.23, 49.29], [1.91, 1.13, 47.92], [1.91, 1.12, 45.15], [-0.01, 2.23, 43.78], [1.9, 1.12, 40.61], [3.82, 0.01, 39.24], [-0.01, 0.02, 36.46], [1.91, 1.12, 35.09], [3.82, 0.01, 31.92], [-0.01, 2.23, 30.56], [-0.01, 2.22, 27.79], [3.82, 0.01, 26.44]], "relaxed_positions_A": [[0.0, 0.0, 6.71], [1.92, 1.11, 7.46], [0.0, 2.21, 8.26], [1.92, 1.11, 9.78], [-0.0, 2.22, 10.58], [1.92, 3.32, 11.35], [0.0, 2.21, 12.92], [0.0, 0.0, 13.7], [1.92, 1.11, 14.48], [0.0, 0.0, 16.05], [1.92, 1.11, 16.83], [0.0, 2.21, 17.61], [1.92, 1.11, 19.18], [-0.0, 2.21, 19.96], [1.92, 3.32, 20.75], [-0.0, 2.21, 22.28], [-1.92, 3.32, 23.07], [1.92, 1.11, 23.83], [0.0, 2.23, 49.32], [1.92, 1.12, 47.95], [1.91, 1.12, 45.18], [-0.0, 2.22, 43.81], [1.91, 1.12, 40.64], [3.83, 0.01, 39.27], [-0.0, 0.01, 36.5], [1.91, 1.12, 35.13], [3.83, 0.01, 31.96], [-0.01, 2.22, 30.59], [-0.01, 2.22, 27.81], [3.83, 0.01, 26.46]], "largest_force_eV_per_A": 0.01}, "run_times": ["structure search with the learned potential PET-MAD and D3 (30 atoms): 112 s on 16 vCPUs (AMD EPYC).", "r²SCAN+rVV10 potentials and edges of a bulk crystal in our DFT code (3 atoms): 14 s on 16 vCPUs (AMD EPYC).", "HSE06 band edges of a bulk crystal in our DFT code (3 atoms): 74 s on 16 vCPUs (AMD EPYC).", "r²SCAN+rVV10 potentials and edges of a bulk crystal in our DFT code (4 atoms): 8 s on 16 vCPUs (Intel Xeon).", "HSE06 band edges of a bulk crystal in our DFT code (4 atoms): 13 s on 16 vCPUs (AMD EPYC).", "r²SCAN+rVV10 relaxation of a slab in our DFT code, 2 runs (18 to 30 atoms): 63 to 735 s each on 16 vCPUs (AMD EPYC).", "r²SCAN+rVV10 single point of a slab in our DFT code, 2 runs (18 to 30 atoms): 61 to 139 s each on 16 vCPUs (AMD EPYC, Intel Xeon).", "r²SCAN+rVV10 relaxation of a slab in our DFT code (12 atoms): 22 s on 16 vCPUs (AMD EPYC).", "r²SCAN+rVV10 single point of a slab in our DFT code (12 atoms): 16 s on 16 vCPUs (AMD EPYC)."]}